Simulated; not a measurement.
{"series": "On a face-centred cubic metal's (111) face with an adatom, a metal atom takes 3 hfac", "what_changes": "the metal", "about": "These values are gathered from the members' own records, and the series may have further members that aren't given here. A pair of members is compared in the methods that have both. The methods disagree on it if two put it in opposite orders, each by more than any stated margin, and it's otherwise too close to tell if one is within that margin. Signs are counted likewise. A percentage is null where the mean size is within the margin. Agreement between methods doesn't show that they're right.", "quantities": [{"quantity": "the energy to take up the last ligand from its acid, in eV", "methods_and_checks": ["A model of a step in thermal atomic layer etching. Materials and reagents are varied systematically, so this pair needn't be a known or workable etch. Each value is the energy of its equation's right side less the left, so a large positive one is a very unfavourable step. What isn't in square brackets is a gas. Each gas is the one written molecule, though some would condense or form dimers, as those of Al and Ga do strongly. Plane-wave PAW DFT, with no zero-point terms. Learned potentials proposed the structures, r²SCAN+rVV10 converged them, and any other method is a single point on those. RPBE has no dispersion term, so can put a state that dispersion binds, as it does a large adsorbed molecule, far too high. This sort of step hasn't been checked against measurements on surfaces."], "members": [{"member": "Ir", "note": "[Ir with 2 hfac] + Hhfac → [Ir with 3 hfac] + 0.5 H₂. A ligand's carbon atoms bond to the terrace. hfac is hexafluoroacetylacetonate. Its own record lists a doubt.", "r²SCAN+rVV10": -0.87, "rev-vdW-DF2": -0.37}, {"member": "Rh", "note": "[Rh with 2 hfac] + Hhfac → [Rh with 3 hfac] + 0.5 H₂. A ligand's carbon atoms bond to the terrace. hfac is hexafluoroacetylacetonate. By a learned potential, the surface with 3 hfac on its Rh atom is metastable by about 0.3 eV. Its own record lists a doubt.", "r²SCAN+rVV10": -0.92, "rev-vdW-DF2": -0.48, "RPBE": 0.97}]}, {"quantity": "the energy for the atom to leave with its ligands, in eV", "methods_and_checks": ["A model of a step in thermal atomic layer etching. Materials and reagents are varied systematically, so this pair needn't be a known or workable etch. Each value is the energy of its equation's right side less the left, so a large positive one is a very unfavourable step. What isn't in square brackets is a gas. Each gas is the one written molecule, though some would condense or form dimers, as those of Al and Ga do strongly. Plane-wave PAW DFT, with no zero-point terms. Learned potentials proposed the structures, r²SCAN+rVV10 converged them, and any other method is a single point on those. RPBE has no dispersion term, so can put a state that dispersion binds, as it does a large adsorbed molecule, far too high. This sort of step hasn't been checked against measurements on surfaces."], "members": [{"member": "Ir", "note": "[Ir with 3 hfac] → [flat surface] + Ir(hfac)₃. A ligand's carbon atoms bond to the terrace. Its own record lists a doubt.", "r²SCAN+rVV10": 3.9, "rev-vdW-DF2": 2.58, "RPBE": -2.44}, {"member": "Rh", "note": "[Rh with 3 hfac] → [flat surface] + Rh(hfac)₃. A ligand's carbon atoms bond to the terrace. By a learned potential, the surface with 3 hfac on its Rh atom is metastable by about 0.3 eV. Its own record lists a doubt.", "r²SCAN+rVV10": 4.67, "rev-vdW-DF2": 3.16, "RPBE": -1.98}], "agreement": {"margin": 0.03, "all methods but RPBE": {"on_each_member's_sign": {"agree": 2, "disagree": 0}, "on_each_pair's_order": {"agree": 1, "disagree": 0}}, "all methods": {"on_each_member's_sign": {"agree": 0, "disagree": 2}, "on_each_pair's_order": {"agree": 1, "disagree": 0}}, "rev-vdW-DF2 against r²SCAN+rVV10": {"on_each_member's_sign": {"agree": 2, "disagree": 0}, "on_each_pair's_order": {"agree": 1, "disagree": 0}, "mean_difference": -1.41, "mean_absolute_difference_as_percent_of_the_mean_size": 33.0, "mean_absolute_difference_in_changes_between_members_as_percent_of_their_mean_size": 24.7}, "RPBE against r²SCAN+rVV10": {"on_each_member's_sign": {"agree": 0, "disagree": 2}, "on_each_pair's_order": {"agree": 1, "disagree": 0}, "mean_difference": -6.5, "mean_absolute_difference_as_percent_of_the_mean_size": 151.6, "mean_absolute_difference_in_changes_between_members_as_percent_of_their_mean_size": 40.3}}}, {"quantity": "the energy of the whole removal from this site, in eV", "methods_and_checks": ["A model of a step in thermal atomic layer etching. Materials and reagents are varied systematically, so this pair needn't be a known or workable etch. Each value is the energy of its equation's right side less the left, so a large positive one is a very unfavourable step. What isn't in square brackets is a gas. Each gas is the one written molecule, though some would condense or form dimers, as those of Al and Ga do strongly. Plane-wave PAW DFT, with no zero-point terms. Learned potentials proposed the structures, r²SCAN+rVV10 converged them, and any other method is a single point on those. RPBE has no dispersion term, so can put a state that dispersion binds, as it does a large adsorbed molecule, far too high. This sort of step hasn't been checked against measurements on surfaces."], "members": [{"member": "Ir", "note": "[surface] + 3 Hhfac → [flat surface] + Ir(hfac)₃ + 1.5 H₂. Its own record lists a doubt.", "r²SCAN+rVV10": -1.28, "rev-vdW-DF2": -0.98, "RPBE": -0.2}, {"member": "Rh", "note": "[surface] + 3 Hhfac → [flat surface] + Rh(hfac)₃ + 1.5 H₂. Its own record lists a doubt.", "r²SCAN+rVV10": -1.37, "rev-vdW-DF2": -1.14, "RPBE": -0.24}], "agreement": {"margin": 0.03, "all methods but RPBE": {"on_each_member's_sign": {"agree": 2, "disagree": 0}, "on_each_pair's_order": {"agree": 1, "disagree": 0}}, "all methods": {"on_each_member's_sign": {"agree": 2, "disagree": 0}, "on_each_pair's_order": {"agree": 1, "disagree": 0}}, "rev-vdW-DF2 against r²SCAN+rVV10": {"on_each_member's_sign": {"agree": 2, "disagree": 0}, "on_each_pair's_order": {"agree": 1, "disagree": 0}, "mean_difference": 0.265, "mean_absolute_difference_as_percent_of_the_mean_size": 20.0, "mean_absolute_difference_in_changes_between_members_as_percent_of_their_mean_size": 77.8}, "RPBE against r²SCAN+rVV10": {"on_each_member's_sign": {"agree": 2, "disagree": 0}, "on_each_pair's_order": {"agree": 1, "disagree": 0}, "mean_difference": 1.1, "mean_absolute_difference_as_percent_of_the_mean_size": 83.4, "mean_absolute_difference_in_changes_between_members_as_percent_of_their_mean_size": 55.6}}}, {"quantity": "the energy of the whole removal from the bulk crystal, in eV", "methods_and_checks": ["A model of a step in thermal atomic layer etching. Materials and reagents are varied systematically, so this pair needn't be a known or workable etch. Each value is the energy of its equation's right side less the left, so a large positive one is a very unfavourable step. What isn't in square brackets is a gas. Each gas is the one written molecule, though some would condense or form dimers, as those of Al and Ga do strongly. Plane-wave PAW DFT, with no zero-point terms. Learned potentials proposed the structures, r²SCAN+rVV10 converged them, and any other method is a single point on those. RPBE has no dispersion term, so can put a state that dispersion binds, as it does a large adsorbed molecule, far too high. This sort of step hasn't been checked against measurements on surfaces."], "members": [{"member": "Ir", "note": "[Ir's share of the crystal] + 3 Hhfac → Ir(hfac)₃ + 1.5 H₂. Its own record lists a doubt.", "r²SCAN+rVV10": 0.86, "rev-vdW-DF2": 1.0, "RPBE": 1.59}, {"member": "Rh", "note": "[Rh's share of the crystal] + 3 Hhfac → Rh(hfac)₃ + 1.5 H₂. Its own record lists a doubt.", "r²SCAN+rVV10": 0.22, "rev-vdW-DF2": 0.48, "RPBE": 1.06}], "agreement": {"margin": 0.03, "all methods but RPBE": {"on_each_member's_sign": {"agree": 2, "disagree": 0}, "on_each_pair's_order": {"agree": 1, "disagree": 0}}, "all methods": {"on_each_member's_sign": {"agree": 2, "disagree": 0}, "on_each_pair's_order": {"agree": 1, "disagree": 0}}, "rev-vdW-DF2 against r²SCAN+rVV10": {"on_each_member's_sign": {"agree": 2, "disagree": 0}, "on_each_pair's_order": {"agree": 1, "disagree": 0}, "mean_difference": 0.2, "mean_absolute_difference_as_percent_of_the_mean_size": 37.0, "mean_absolute_difference_in_changes_between_members_as_percent_of_their_mean_size": 18.8}, "RPBE against r²SCAN+rVV10": {"on_each_member's_sign": {"agree": 2, "disagree": 0}, "on_each_pair's_order": {"agree": 1, "disagree": 0}, "mean_difference": 0.785, "mean_absolute_difference_as_percent_of_the_mean_size": 145.4, "mean_absolute_difference_in_changes_between_members_as_percent_of_their_mean_size": 17.2}}}]}